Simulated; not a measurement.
{"material": "P4₁32 Mo₃Al₂C(100) on I-42d MgGeAs₂(110)", "family": "metals on semiconductors and insulators", "design": {"substrate": "MgGeAs2", "film": "Mo3Al2C", "fit": 1}, "method": "One abrupt interface between two stoichiometric slabs in vacuum, at 0 K, with the film strained to the substrate. Indices are on the axes of each space group's standard setting. Each crystal was relaxed beforehand in r²SCAN+rVV10 in VASP. The learned potential PET-MAD ranked its faces and endings, and with D3 chose the arrangement, and but for magnetic metals and some other magnets set the film's thinning and inner displacements and each slab's far face, which DFT holds as they are. r²SCAN+rVV10 in our DFT code (PAW, 480 eV, dipole correction) relaxed up to 6 Å on each side of the interface, and the same atoms of each slab alone, for up to three pairs of endings. The values are those of the pair with the highest work of separation less the cost of its two cuts, which is the potential's less what the bare slabs gain in DFT. Band edges are those of the unstrained bulk crystals in HSE06, plus any spin–orbit shift from r²SCAN in VASP, lined up by the atoms' potentials in each slab's middle, and followed to the interface along any field there.", "check_against_measurements": {"summary": "The barriers were compared with published measurements on 249 pairs, whatever face was measured and with a pair's two barriers related by its measured gap, and were 0.45 eV off for electrons and 0.53 for holes (root mean square), with the largest misses on wide gaps. Their differences between two substrates under one metal beat predicting none, though for electrons only narrowly without the gaps of over 5 eV, but those between two metals on one substrate didn't: they were 0.44 eV off against 0.38, though 70% of those measured at 0.2 eV or more had the right sign. The works were compared with those of 62 pairs, mostly from liquid drops on ceramics or glass and then raised by 28% (the median by which the solid metals' calculated surface energies exceed their liquids' measured surface tensions), and were 0.76 J/m² too high on average, most of all on nitrides, SiC and diamond, and their differences were worse than predicting none (1.04 against 0.54 J/m²). The dipole is unchecked. Where two metals' barriers were calculated to differ by 0.65 eV or more, the measured difference was typically a third of that, so a ranking of metals is the calculation's, and may not hold in real contacts. The 25 electron barriers that were calculated at 0.6 eV or less, with 1.5 eV or more for holes, were 0.5 eV too low on average. About a fifth of the library was added after this comparison: most of its magnets, ordered alloys and semimetals, every crystal of over 24 atoms, and those with Pr, Nd or a noble gas. Eleven electron barriers with those metals, seven of them Cr's, were then 0.77 eV off, or 0.43 without Cr on BN, which was 2.2 eV too low. Three more were stopped unfinished.", "properties": {"electron barrier": {"bar": "missed, with an error in a change of substrate of 0.63 eV, against a bar of 0.40 and 1.31 for predicting no change", "least_change_taken_as_resolved": "0.65 eV"}, "hole barrier": {"bar": "missed, with an error in a change of substrate of 0.80 eV, against a bar of 0.40 and 1.71 for predicting no change", "least_change_taken_as_resolved": "0.8 eV"}}, "failed": {"a barrier's change between two metals on one substrate": "an error of 0.44 eV, against a bar of 0.40 and 0.38 for predicting no change", "work of separation": "an error in a change of 1.04 J/m², against a bar of 0.45 and 0.54 for predicting no change"}}, "known_limit": "Against measurements of liquid metals on crystals with a gap, this method's works of separation did worse than predicting no change. They are those of ideal, clean faces, and can be many times the measured ones, above all on diamond, SiC and nitrides. Our DFT code often warns that a k-mesh, which is shifted off Γ, lacks the crystal's symmetry. For 107 bulk crystals with that warning, the HSE06 gaps were within 0.1 eV of VASP's. Its effect on the slabs is untested.", "warnings": ["Nothing tests how far the two crystals would react in time, or whether this interface could be grown. Other faces, endings or oxygen contents can give very different values."], "caution": "Some of these results are doubtful; see the notes after them.", "substrate": {"formula": "MgGeAs2", "space_group": "I-42d", "lattice_lengths_A": [5.944, 5.944, 11.071], "face": "(110)", "cells_in_the_ending": 1, "outer_planes_before_relaxing": "MgGeAs₂, MgGeAs₂ at 2.2 Å", "on_the_relaxed_bare_face": "each element's outermost atom lies at a depth of 0.0 Å for As, 0.8 Å for Mg and 0.9 Å for Ge", "hse06_gap_eV": 1.51, "r2scan_rvv10_gap_without_spin_orbit_coupling_eV": 1.25, "spin_orbit_coupling_included": true, "bare_ionisation_energy_eV": 5.34, "bare_electron_affinity_eV": 3.83}, "film": {"formula": "Mo3Al2C", "space_group": "P4_132", "lattice_lengths_A": [6.846, 6.846, 6.846], "face": "(100)", "cells_in_the_ending": 1, "outer_planes_before_relaxing": "MoC, MoAl at 0.5 Å, MoAl at 1.3 Å, MoC at 1.7 Å", "on_the_relaxed_bare_face": "each element's outermost atom lies at a depth of 0.0 Å for C, 0.2 Å for Mo and 0.2 Å for Al", "note": "The lattice lengths are the unstrained crystal's, and the bare levels the strained film's.", "bare_work_function_eV": 4.42}, "fit": "3 cells of Mo₃Al₂C(100) on 3 of MgGeAs₂(110), with [010] along [1-11], in 139.6 Å² and 258 atoms; the film is strained by +3.5% and −4.1% in the plane and +0.6% along its normal", "values": {"electron_barrier_eV": 0.83, "hole_barrier_eV": 0.68, "work_of_separation_J_per_m2": 2.18, "shortest_distance_across_A": 1.95, "interface_dipole_eV": -0.25}, "standard_errors": {"work_of_separation_J_per_m2": 0.06, "electron_barrier_eV": 0.05, "hole_barrier_eV": 0.05, "interface_dipole_eV": 0.02, "shortest_distance_across_A": 0.03}, "definitions": {"electron_barrier_eV": "The substrate's conduction edge less the Fermi level.", "hole_barrier_eV": "The Fermi level less the substrate's valence edge.", "work_of_separation_J_per_m2": "The energy to part the interface into two relaxed slabs, with the film still strained.", "shortest_distance_across_A": "The shortest distance between an atom of the substrate and one of the film.", "interface_dipole_eV": "How far joining raises the film's levels against the substrate's, from where a common vacuum level puts them.", "standard_errors": "Rough allowances for tied endings, a field in a slab, charge in r²SCAN's bands or a semimetal's gap on the k-mesh. They aren't statistical, and leave out the method's own error."}, "search": ["the learned potential PET-MAD, with D3's dispersion, relaxed 48 placings of 3 pairs of endings, and has a work of separation of 2.23 J/m² for this one", "MgGeAs₂ ends, before relaxing and in one cell of its face, in MgGeAs₂, MgGeAs₂ at 2.2 Å", "Mo₃Al₂C ends, before relaxing and in one cell of its face, in MoC, MoAl at 0.5 Å, MoAl at 1.3 Å, MoC at 1.7 Å", "Mo₃Al₂C is chiral, and the search may have laid it in either hand"], "other_endings": ["in the same DFT with Mo₃Al₂C ending in MoAl, MoC at 0.5 Å, MoAl at 1.0 Å, MoAl at 1.8 Å, which ranks 0.05 J/m² behind: electron barrier 0.73 eV, hole barrier 0.78 eV, dipole −0.20 eV and work of separation 2.07 J/m², with a bare work function of 4.35 eV for Mo₃Al₂C and C–Ge nearest across (its joined cell's furthest atom, of Ge, moved 1.80 Å; less sure, for a rearranged joined cell and the start of a reaction or of mixing)", "in the same DFT with Mo₃Al₂C ending in MoAl, MoAl at 0.9 Å, MoC at 1.3 Å, MoAl at 1.8 Å, which ranks 0.16 J/m² behind: electron barrier 0.58 eV, hole barrier 0.94 eV, dipole −0.02 eV and work of separation 2.02 J/m², with a bare work function of 4.39 eV for Mo₃Al₂C and Al–As nearest across (its joined cell's furthest atom, of Ge, moved 1.87 Å; less sure, for a rearranged joined cell and the start of a reaction or of mixing)", "another pair of endings ties with the first, in this ranking or in the potential's alone, so its values could have come first"], "bonding": "shortest distance across 1.95 Å (C–As, the film's atom first); contacts within 1.17 times their covalent radii and 0.7 Å of both atoms' shortest: C–As 0.7 per nm² at 1.95 Å, C–Mg 2.1 per nm² at 2.13–2.33 Å, Al–As 4.3 per nm² at 2.45–2.67 Å, Al–Ge 1.4 per nm² at 2.54–2.73 Å, Mo–Ge 2.9 per nm² at 2.54–2.76 Å, Mo–As 7.2 per nm² at 2.56–3.11 Å, Mo–Mg 1.4 per nm² at 2.90–2.94 Å", "structure": {"cell_A": [[6.95, 0.0, 0.0], [1.351, 20.085, 0.0], [0.0, 0.0, 48.0]], "symbols": "As Mg Ge As As Mg Ge As As Mg Ge As As Mg Ge As As Mg Ge As As Mg Ge As As Mg Ge As As Mg Ge As As Mg Ge As As Mg Ge As As Mg Ge As As Mg Ge As As Mg Ge As As Mg Ge As As Mg Ge As As Mg Ge As As Mg Ge As As Mg Ge As As Mg Ge As As Mg Ge As As Mg Ge As As Mg Ge As As Mg Ge As As Mg Ge As As Mg Ge As As Mg Ge As As Mg Ge As As Mg Ge As As Mg Ge As As Mg Ge As As Mg Ge As As Mg Ge As As Mg Ge As Al Mo Mo Al Mo C Al Mo Mo Al Mo C Al Mo Mo Al Mo C Al Mo Mo Al Mo C Al Mo Mo Al Mo C Al Mo Mo Al Mo C Al Mo Mo Al Mo C Al Mo Mo Al Mo C Al Mo Mo Al Mo C Al Mo Mo Al Mo C Al Mo Mo Al Mo C Al Mo Mo Al Mo C Al Mo Mo Al Mo C Al Mo Mo Al Mo C Al Mo Mo Al Mo C Al Mo Mo Al Mo C Al Mo Mo Al Mo C Al Mo Mo Al Mo C Al Mo Mo Al Mo C Al Mo Mo Al Mo C Al Mo Mo Al Mo C", "substrate_atoms": 132, "positions_from_the_learned_potential_A": [[2.47, 0.64, 6.81], [2.82, 3.09, 7.58], [5.57, 6.54, 7.67], [5.22, 4.19, 7.18], [5.89, 0.88, 9.19], [1.56, 6.7, 9.2], [6.04, 3.31, 9.3], [1.39, 4.11, 9.47], [4.88, 4.09, 11.32], [5.07, 6.69, 11.44], [2.56, 3.35, 11.45], [2.45, 0.91, 11.5], [1.5, 4.27, 13.43], [6.02, 3.35, 13.53], [1.61, 6.7, 13.53], [5.79, 0.75, 13.64], [2.31, 0.75, 15.53], [2.54, 3.35, 15.64], [5.08, 6.7, 15.64], [4.98, 4.27, 15.74], [5.91, 0.92, 17.63], [1.61, 6.7, 17.74], [6.02, 3.35, 17.74], [1.38, 4.1, 17.84], [4.85, 4.1, 19.74], [5.08, 6.7, 19.84], [2.54, 3.35, 19.84], [2.44, 0.92, 19.94], [1.5, 4.27, 21.84], [6.02, 3.35, 21.94], [1.61, 6.7, 21.94], [5.79, 0.75, 22.04], [2.4, 0.79, 23.95], [2.56, 3.39, 24.03], [5.1, 6.68, 24.04], [4.99, 4.25, 24.2], [6.23, 0.93, 26.16], [1.5, 7.01, 26.34], [6.22, 3.39, 26.11], [1.48, 4.29, 26.18], [5.54, 3.95, 28.5], [0.7, 0.34, 28.39], [2.24, 3.02, 28.16], [3.39, 0.7, 28.43], [0.6, 7.33, 6.81], [0.95, 9.78, 7.58], [3.71, 13.23, 7.67], [3.35, 10.88, 7.18], [4.02, 7.57, 9.19], [6.64, 13.4, 9.2], [4.17, 10.01, 9.3], [6.47, 10.81, 9.47], [3.02, 10.78, 11.32], [3.21, 13.38, 11.44], [0.7, 10.05, 11.45], [0.58, 7.61, 11.5], [6.59, 10.96, 13.43], [4.15, 10.04, 13.53], [6.69, 13.39, 13.53], [3.92, 7.45, 13.64], [7.39, 7.45, 15.53], [0.68, 10.04, 15.64], [3.22, 13.39, 15.64], [3.11, 10.96, 15.74], [4.04, 7.61, 17.63], [6.69, 13.39, 17.74], [4.15, 10.04, 17.74], [6.46, 10.8, 17.84], [2.99, 10.8, 19.74], [3.22, 13.39, 19.84], [0.68, 10.04, 19.84], [0.57, 7.61, 19.94], [6.59, 10.96, 21.84], [4.15, 10.04, 21.94], [6.69, 13.39, 21.94], [3.92, 7.45, 22.04], [7.4, 7.46, 23.96], [7.46, 10.08, 24.1], [3.12, 13.34, 24.08], [2.97, 10.91, 24.08], [4.06, 7.58, 26.07], [6.44, 13.47, 26.32], [4.06, 10.04, 26.05], [6.3, 10.85, 26.3], [2.46, 10.77, 27.81], [5.16, 6.7, 28.26], [7.13, 9.1, 27.79], [1.79, 6.62, 29.13], [5.69, 14.02, 6.81], [6.03, 16.48, 7.58], [1.84, 19.93, 7.67], [1.49, 17.58, 7.18], [2.16, 14.27, 9.19], [3.42, 0.01, 9.2], [2.31, 16.7, 9.3], [4.61, 17.5, 9.47], [8.1, 17.48, 11.32], [8.29, 20.08, 11.44], [5.78, 16.74, 11.45], [5.67, 14.3, 11.5], [4.72, 17.66, 13.43], [2.28, 16.74, 13.53], [4.83, 20.08, 13.53], [2.05, 14.14, 13.64], [5.53, 14.14, 15.53], [5.76, 16.74, 15.64], [1.35, 20.08, 15.64], [1.24, 17.66, 15.74], [2.18, 14.31, 17.63], [4.83, 20.08, 17.74], [2.28, 16.74, 17.74], [4.59, 17.49, 17.84], [8.07, 17.49, 19.74], [1.35, 20.08, 19.84], [5.76, 16.74, 19.84], [5.65, 14.31, 19.94], [4.72, 17.66, 21.84], [2.28, 16.74, 21.94], [4.83, 20.08, 21.94], [2.05, 14.14, 22.04], [5.47, 14.07, 23.97], [5.91, 16.62, 23.88], [0.09, 0.05, 24.04], [1.31, 17.7, 24.13], [2.08, 14.32, 26.11], [5.15, 20.0, 25.98], [2.44, 16.73, 26.04], [4.78, 17.42, 26.03], [1.41, 17.77, 27.98], [2.1, 13.38, 28.58], [5.92, 17.03, 28.11], [4.99, 13.41, 28.67], [4.74, 9.65, 41.19], [2.37, 10.67, 40.82], [2.48, 7.23, 40.33], [6.85, 5.81, 40.48], [4.1, 5.17, 39.73], [1.48, 8.92, 40.03], [5.26, 7.7, 39.59], [6.89, 10.11, 39.35], [3.15, 9.52, 38.69], [1.59, 5.33, 38.57], [0.89, 7.88, 38.15], [5.07, 10.59, 38.26], [3.51, 6.95, 37.81], [5.93, 5.62, 37.63], [5.48, 8.98, 37.04], [1.17, 10.3, 36.88], [3.9, 11.2, 36.53], [6.59, 7.31, 36.48], [2.81, 8.61, 36.05], [1.27, 6.13, 35.92], [4.84, 6.8, 35.3], [6.43, 11.04, 35.17], [7.25, 8.46, 34.74], [3.02, 5.67, 34.78], [4.62, 9.4, 34.41], [2.19, 10.69, 34.21], [2.69, 7.44, 33.64], [6.91, 6.0, 33.48], [4.14, 5.14, 33.07], [1.57, 9.17, 32.98], [5.31, 7.7, 32.67], [6.69, 10.16, 32.52], [3.52, 9.57, 31.9], [1.64, 5.26, 31.76], [0.92, 7.79, 31.57], [5.29, 10.71, 31.1], [3.58, 7.13, 30.89], [5.87, 5.67, 30.87], [5.87, 8.78, 30.2], [1.53, 9.89, 29.99], [3.88, 11.38, 29.86], [6.93, 6.99, 29.74], [4.29, 2.95, 41.19], [1.92, 3.98, 40.82], [2.03, 0.54, 40.33], [7.75, 19.2, 40.48], [5.0, 18.56, 39.73], [1.03, 2.22, 40.03], [4.81, 1.01, 39.59], [6.44, 3.41, 39.35], [2.7, 2.83, 38.69], [2.49, 18.72, 38.57], [0.44, 1.19, 38.15], [4.62, 3.9, 38.26], [3.06, 0.25, 37.81], [6.83, 19.01, 37.63], [5.03, 2.28, 37.04], [0.72, 3.61, 36.88], [3.45, 4.5, 36.53], [6.14, 0.61, 36.48], [2.36, 1.91, 36.05], [2.17, 19.52, 35.92], [4.39, 0.11, 35.3], [5.98, 4.35, 35.17], [6.75, 1.77, 34.78], [3.96, 19.02, 34.8], [4.14, 2.71, 34.42], [1.69, 3.98, 34.28], [2.12, 0.64, 33.67], [7.76, 19.39, 33.44], [5.03, 18.5, 33.03], [1.04, 2.36, 33.12], [4.68, 0.97, 32.66], [6.3, 3.47, 32.53], [2.8, 2.85, 31.96], [2.43, 18.62, 31.64], [0.25, 1.12, 31.56], [4.63, 3.89, 31.33], [2.81, 0.41, 30.93], [6.63, 19.15, 30.8], [4.88, 2.05, 30.2], [0.69, 3.44, 30.08], [3.38, 4.59, 29.87], [6.2, 0.56, 29.89], [5.19, 16.34, 41.19], [2.82, 17.37, 40.82], [2.93, 13.93, 40.33], [7.3, 12.51, 40.48], [4.55, 11.86, 39.73], [1.93, 15.61, 40.03], [5.71, 14.4, 39.59], [7.34, 16.8, 39.35], [3.6, 16.22, 38.69], [2.04, 12.02, 38.57], [1.34, 14.58, 38.15], [5.52, 17.29, 38.26], [3.96, 13.64, 37.81], [6.38, 12.31, 37.63], [5.93, 15.67, 37.04], [1.62, 17.0, 36.88], [4.35, 17.89, 36.53], [7.04, 14.0, 36.48], [3.26, 15.3, 36.05], [1.72, 12.83, 35.92], [5.29, 13.5, 35.3], [6.88, 17.74, 35.17], [7.67, 15.16, 34.78], [3.54, 12.3, 34.78], [5.05, 16.1, 34.41], [2.59, 17.42, 34.25], [3.1, 14.03, 33.67], [7.35, 12.68, 33.45], [4.65, 11.85, 32.97], [1.97, 15.76, 33.15], [5.68, 14.4, 32.64], [7.21, 16.86, 32.47], [3.67, 16.25, 31.91], [2.03, 11.93, 31.64], [1.25, 14.5, 31.64], [5.52, 17.26, 31.25], [3.84, 13.79, 30.95], [6.38, 12.58, 30.76], [5.91, 15.45, 30.13], [1.84, 16.43, 29.97], [4.38, 18.12, 29.87], [7.58, 14.44, 29.73]], "relaxed_positions_A": [[2.47, 0.64, 6.81], [2.82, 3.09, 7.58], [5.57, 6.54, 7.67], [5.22, 4.19, 7.18], [5.89, 0.88, 9.19], [1.56, 6.7, 9.2], [6.04, 3.31, 9.3], [1.39, 4.11, 9.47], [4.88, 4.09, 11.32], [5.07, 6.69, 11.44], [2.56, 3.35, 11.45], [2.45, 0.91, 11.5], [1.5, 4.27, 13.43], [6.02, 3.35, 13.53], [1.61, 6.7, 13.53], [5.79, 0.75, 13.64], [2.31, 0.75, 15.53], [2.54, 3.35, 15.64], [5.08, 6.7, 15.64], [4.98, 4.27, 15.74], [5.91, 0.92, 17.63], [1.61, 6.7, 17.74], [6.02, 3.35, 17.74], [1.38, 4.1, 17.84], [4.85, 4.1, 19.74], [5.08, 6.7, 19.84], [2.54, 3.35, 19.84], [2.44, 0.92, 19.94], [1.5, 4.27, 21.84], [6.02, 3.35, 21.94], [1.61, 6.7, 21.94], [5.79, 0.75, 22.04], [2.39, 0.78, 23.94], [2.56, 3.38, 24.01], [5.08, 6.67, 24.03], [4.98, 4.25, 24.18], [6.17, 0.94, 26.09], [1.5, 6.99, 26.34], [6.18, 3.4, 26.1], [1.46, 4.27, 26.15], [5.53, 4.03, 28.53], [0.66, 0.39, 28.25], [2.28, 3.12, 28.13], [3.36, 0.82, 28.4], [0.6, 7.33, 6.81], [0.95, 9.78, 7.58], [3.71, 13.23, 7.67], [3.35, 10.88, 7.18], [4.02, 7.57, 9.19], [6.64, 13.4, 9.2], [4.17, 10.01, 9.3], [6.47, 10.81, 9.47], [3.02, 10.78, 11.32], [3.21, 13.38, 11.44], [0.7, 10.05, 11.45], [0.58, 7.61, 11.5], [6.59, 10.96, 13.43], [4.15, 10.04, 13.53], [6.69, 13.39, 13.53], [3.92, 7.45, 13.64], [7.39, 7.45, 15.53], [0.68, 10.04, 15.64], [3.22, 13.39, 15.64], [3.11, 10.96, 15.74], [4.04, 7.61, 17.63], [6.69, 13.39, 17.74], [4.15, 10.04, 17.74], [6.46, 10.8, 17.84], [2.99, 10.8, 19.74], [3.22, 13.39, 19.84], [0.68, 10.04, 19.84], [0.57, 7.61, 19.94], [6.59, 10.96, 21.84], [4.15, 10.04, 21.94], [6.69, 13.39, 21.94], [3.92, 7.45, 22.04], [7.39, 7.45, 23.95], [7.46, 10.07, 24.1], [3.12, 13.34, 24.08], [2.96, 10.92, 24.07], [4.06, 7.57, 26.04], [6.41, 13.54, 26.36], [4.09, 10.03, 26.02], [6.31, 10.9, 26.28], [2.5, 10.69, 27.81], [5.2, 6.78, 28.26], [7.11, 9.18, 27.8], [1.74, 6.53, 29.11], [5.69, 14.02, 6.81], [6.03, 16.48, 7.58], [1.84, 19.93, 7.67], [1.49, 17.58, 7.18], [2.16, 14.27, 9.19], [3.42, 0.01, 9.2], [2.31, 16.7, 9.3], [4.61, 17.5, 9.47], [8.1, 17.48, 11.32], [8.29, 20.08, 11.44], [5.78, 16.74, 11.45], [5.67, 14.3, 11.5], [4.72, 17.66, 13.43], [2.28, 16.74, 13.53], [4.83, 20.08, 13.53], [2.05, 14.14, 13.64], [5.53, 14.14, 15.53], [5.76, 16.74, 15.64], [1.35, 20.08, 15.64], [1.24, 17.66, 15.74], [2.18, 14.31, 17.63], [4.83, 20.08, 17.74], [2.28, 16.74, 17.74], [4.59, 17.49, 17.84], [8.07, 17.49, 19.74], [1.35, 20.08, 19.84], [5.76, 16.74, 19.84], [5.65, 14.31, 19.94], [4.72, 17.66, 21.84], [2.28, 16.74, 21.94], [4.83, 20.08, 21.94], [2.05, 14.14, 22.04], [5.46, 14.08, 23.97], [5.92, 16.63, 23.89], [0.09, 0.03, 24.02], [1.35, 17.68, 24.17], [2.06, 14.31, 26.1], [5.12, 19.98, 25.99], [2.49, 16.72, 26.09], [4.82, 17.4, 26.08], [1.47, 17.81, 28.01], [2.05, 13.26, 28.55], [5.99, 17.02, 28.18], [4.91, 13.39, 28.71], [4.76, 9.7, 41.25], [2.39, 10.72, 40.88], [2.5, 7.28, 40.39], [6.88, 5.86, 40.54], [4.13, 5.22, 39.79], [1.51, 8.97, 40.09], [5.28, 7.75, 39.65], [6.92, 10.16, 39.41], [3.17, 9.57, 38.75], [1.62, 5.38, 38.63], [0.92, 7.93, 38.21], [5.1, 10.64, 38.33], [3.53, 7.0, 37.87], [5.96, 5.67, 37.69], [5.5, 9.03, 37.1], [1.2, 10.35, 36.94], [3.92, 11.24, 36.59], [6.61, 7.36, 36.54], [2.84, 8.66, 36.11], [1.3, 6.18, 35.98], [4.87, 6.85, 35.36], [6.46, 11.09, 35.23], [7.25, 8.5, 34.77], [3.09, 5.68, 34.84], [4.64, 9.44, 34.47], [2.2, 10.75, 34.24], [2.68, 7.42, 33.68], [6.92, 6.04, 33.52], [4.15, 5.16, 33.06], [1.58, 9.18, 33.04], [5.27, 7.7, 32.72], [6.64, 10.15, 32.59], [3.51, 9.55, 31.96], [1.65, 5.3, 31.8], [0.88, 7.83, 31.6], [5.23, 10.67, 31.18], [3.55, 7.14, 30.87], [5.89, 5.75, 30.92], [5.85, 8.81, 30.23], [1.48, 10.0, 30.06], [3.85, 11.35, 29.89], [6.94, 7.07, 29.78], [4.31, 3.0, 41.25], [1.94, 4.03, 40.88], [2.05, 0.59, 40.39], [7.78, 19.25, 40.54], [5.03, 18.61, 39.79], [1.06, 2.27, 40.09], [4.83, 1.06, 39.65], [6.47, 3.46, 39.41], [2.72, 2.88, 38.75], [2.52, 18.77, 38.63], [0.47, 1.24, 38.21], [4.64, 3.95, 38.33], [3.08, 0.3, 37.87], [6.86, 19.06, 37.69], [5.05, 2.33, 37.1], [0.74, 3.66, 36.94], [3.47, 4.55, 36.59], [6.16, 0.66, 36.54], [2.39, 1.96, 36.11], [2.2, 19.57, 35.98], [4.41, 0.16, 35.36], [6.01, 4.4, 35.23], [6.75, 1.81, 34.79], [4.01, 19.03, 34.84], [4.17, 2.75, 34.47], [1.71, 4.07, 34.31], [2.16, 0.66, 33.7], [7.77, 19.42, 33.49], [5.02, 18.53, 32.99], [1.09, 2.41, 33.18], [4.71, 1.02, 32.7], [6.29, 3.5, 32.57], [2.84, 2.88, 32.0], [2.48, 18.7, 31.73], [0.29, 1.18, 31.64], [4.66, 3.93, 31.33], [2.87, 0.49, 30.92], [6.65, 19.24, 30.87], [4.94, 2.07, 30.23], [0.68, 3.46, 30.08], [3.39, 4.61, 29.86], [6.31, 0.61, 29.92], [5.22, 16.39, 41.25], [2.84, 17.42, 40.88], [2.95, 13.98, 40.39], [7.33, 12.56, 40.54], [4.58, 11.91, 39.79], [1.96, 15.66, 40.09], [5.73, 14.45, 39.65], [7.37, 16.85, 39.41], [3.62, 16.27, 38.75], [2.07, 12.07, 38.63], [1.37, 14.63, 38.21], [5.55, 17.34, 38.33], [3.98, 13.69, 37.87], [6.41, 12.36, 37.69], [5.95, 15.72, 37.1], [1.65, 17.05, 36.94], [4.37, 17.94, 36.59], [7.06, 14.05, 36.54], [3.29, 15.35, 36.11], [1.75, 12.88, 35.98], [5.32, 13.55, 35.36], [6.91, 17.79, 35.23], [7.67, 15.2, 34.77], [3.56, 12.35, 34.83], [5.08, 16.13, 34.45], [2.6, 17.45, 34.25], [3.09, 14.08, 33.69], [7.36, 12.72, 33.47], [4.61, 11.86, 33.01], [1.99, 15.82, 33.1], [5.67, 14.38, 32.7], [7.11, 16.86, 32.52], [3.83, 16.24, 31.96], [2.05, 11.99, 31.68], [1.23, 14.58, 31.59], [5.59, 17.3, 31.19], [3.83, 13.83, 30.96], [6.33, 12.55, 30.82], [5.97, 15.39, 30.17], [1.97, 16.65, 30.11], [4.39, 18.19, 29.89], [7.35, 13.94, 29.72]], "largest_force_eV_per_A": 0.072}, "notes_on_the_results": {"warnings": ["The joined cell has rearranged, moving an atom of As in MgGeAs₂ by 1.8 Å, and another search could end elsewhere.", "The crystals have begun to react or mix, and the values include that. These atoms have lost at least half of their shortest bonds to their own crystal, and are bonded to the other: 1 As of MgGeAs₂ (from Ge to C)."]}, "run_times": ["structure search with the learned potential PET-MAD and D3 (258 atoms): 629 s on 16 vCPUs (AMD EPYC).", "r²SCAN+rVV10 potentials and edges of a bulk crystal in our DFT code (8 atoms): 6 s on 16 vCPUs (AMD EPYC).", "HSE06 band edges of a bulk crystal in our DFT code (8 atoms): 21 s on 16 vCPUs (AMD EPYC).", "r²SCAN+rVV10 relaxation of a slab in our DFT code, 8 runs (126 to 258 atoms): 235 to 4,048 s each on 16 vCPUs (AMD EPYC, Intel Xeon).", "r²SCAN+rVV10 single point of a slab in our DFT code, 3 runs (258 atoms): 490 to 655 s each on 60 vCPUs (Intel Xeon).", "r²SCAN+rVV10 single point of a slab in our DFT code, 4 runs (126 to 132 atoms): 71 to 197 s each on 16 vCPUs (AMD EPYC, Intel Xeon)."]}